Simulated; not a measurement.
{"series": "Single impacts of Ar on bare amorphous Al₂O₃, along the normal, aimed at a point 0.1 Å from the highest Al atom", "what_changes": "the impact's energy", "about": "These values are gathered from the members' own records, and the series may have further members that aren't given here. A pair of members is compared in the methods that have both. The methods disagree on it if two put it in opposite orders, each by more than any stated margin, and it's otherwise too close to tell if one is within that margin. Signs are counted likewise. A percentage is null where the mean size is within the margin. Agreement between methods doesn't show that they're right.", "quantities": [{"quantity": "the share of its energy that the projectile takes away, in %", "methods_and_checks": ["Each value is from one trajectory of a neutral atom into a slab at rest, by Born–Oppenheimer dynamics in VASP in the functional that is named. It hasn't been checked against measurements. The periodic cells are small, which can change what leaves and the damage. Such cells were tested against much larger ones with Ar, on a learned potential. Where either cell lost an atom off its top, both lost as many in about 70%. The counts of broken bonds differed by 28% of their mean. Bonds are judged by distance."], "members": [{"member": "15 eV", "note": "In r²SCAN: The Ar is reflected, and keeps 1.21 eV (8.1% of its energy). Nothing else leaves within 192 fs. Once relaxed, atoms of the slab that have moved by over 1 Å: none. The furthest move is 0.92 Å. Bonds between its remaining atoms that are broken: 1 Al–O. New ones: 3 Al–O (1.84 to 1.96 Å). Its own record lists a doubt.", "r²SCAN": 8.1}, {"member": "25 eV", "note": "In r²SCAN: The Ar is reflected, and keeps 1.33 eV (5.3% of its energy). Nothing else leaves within 195 fs. Once relaxed, atoms of the slab that have moved by over 1 Å: none. The furthest move is 0.92 Å. Bonds between its remaining atoms that are broken: 1 Al–O. New ones: 3 Al–O (1.84 to 1.96 Å).", "r²SCAN": 5.3}, {"member": "35 eV", "note": "In r²SCAN: The Ar is reflected, and keeps 1.37 eV (3.9% of its energy). Nothing else leaves within 239 fs. Once relaxed, atoms of the slab that have moved by over 1 Å: none. The furthest move is 0.83 Å. Bonds between its remaining atoms that are broken: 2 Al–O. New ones: 4 Al–O (1.82 to 2.15 Å).", "r²SCAN": 3.9}, {"member": "50 eV", "note": "In r²SCAN: The Ar is reflected, and keeps 1.40 eV (2.8% of its energy). Nothing else leaves within 271 fs. Once relaxed, atoms of the slab that have moved by over 1 Å: none. The furthest move is 0.58 Å. Bonds between its remaining atoms that are broken: 1 Al–O. New ones: 2 Al–O (2.13 to 2.15 Å). That is only a rearrangement, within 0.2 eV of the untouched slab's energy.", "r²SCAN": 2.8}]}, {"quantity": "the projectile's greatest depth beneath the host's highest atom, in Å", "methods_and_checks": ["Each value is from one trajectory of a neutral atom into a slab at rest, by Born–Oppenheimer dynamics in VASP in the functional that is named. It hasn't been checked against measurements."], "members": [{"member": "15 eV", "note": "Its own record lists a doubt.", "r²SCAN": -0.83}, {"member": "25 eV", "r²SCAN": -0.66}, {"member": "35 eV", "r²SCAN": -0.54}, {"member": "50 eV", "r²SCAN": -0.39}]}, {"quantity": "the greatest kinetic energy of any of the slab's atoms, in eV", "methods_and_checks": ["Each value is from one trajectory of a neutral atom into a slab at rest, by Born–Oppenheimer dynamics in VASP in the functional that is named. It hasn't been checked against measurements."], "members": [{"member": "15 eV", "note": "Its own record lists a doubt.", "r²SCAN": 8.23}, {"member": "25 eV", "r²SCAN": 15.64}, {"member": "35 eV", "r²SCAN": 23.51}, {"member": "50 eV", "r²SCAN": 35.86}]}, {"quantity": "the potential energy at the step with the greatest force on the projectile, in eV", "methods_and_checks": ["Single points in VASP on structures from one r²SCAN trajectory for each member, counted from the slab at rest and the projectile far away. All the methods share those structures, and what an impact leaves is partly chance, so their agreement doesn't make a jump between members a trend. No such energy has been checked against a measurement."], "members": [{"member": "15 eV", "note": "Its own record lists a doubt.", "r²SCAN": 8.42, "r²SCAN+rVV10": 8.3, "PBEsol": 8.12, "RPBE": 9.1}, {"member": "25 eV", "r²SCAN": 13.21, "r²SCAN+rVV10": 13.08, "PBEsol": 12.79, "RPBE": 13.91}, {"member": "35 eV", "r²SCAN": 17.67, "r²SCAN+rVV10": 17.54, "PBEsol": 17.16, "RPBE": 18.37}, {"member": "50 eV", "r²SCAN": 24.39, "r²SCAN+rVV10": 24.26, "PBEsol": 23.74, "RPBE": 25.07}], "agreement": {"margin": 0.2, "all methods": {"on_each_member's_sign": {"agree": 4, "disagree": 0}, "on_each_pair's_order": {"agree": 6, "disagree": 0}}, "r²SCAN+rVV10 against r²SCAN": {"on_each_member's_sign": {"agree": 4, "disagree": 0}, "on_each_pair's_order": {"agree": 6, "disagree": 0}, "mean_difference": -0.128, "mean_absolute_difference_as_percent_of_the_mean_size": 0.8, "mean_absolute_difference_in_changes_between_members_as_percent_of_their_mean_size": 0.1}, "PBEsol against r²SCAN": {"on_each_member's_sign": {"agree": 4, "disagree": 0}, "on_each_pair's_order": {"agree": 6, "disagree": 0}, "mean_difference": -0.47, "mean_absolute_difference_as_percent_of_the_mean_size": 3.0, "mean_absolute_difference_in_changes_between_members_as_percent_of_their_mean_size": 2.2}, "RPBE against r²SCAN": {"on_each_member's_sign": {"agree": 4, "disagree": 0}, "on_each_pair's_order": {"agree": 6, "disagree": 0}, "mean_difference": 0.69, "mean_absolute_difference_as_percent_of_the_mean_size": 4.3, "mean_absolute_difference_in_changes_between_members_as_percent_of_their_mean_size": 0.2}}}, {"quantity": "the lasting energy of the relaxed slab and of all that left it, in eV", "methods_and_checks": ["Single points in VASP on structures from one r²SCAN trajectory for each member, counted from the slab at rest and the projectile far away. All the methods share those structures, and what an impact leaves is partly chance, so their agreement doesn't make a jump between members a trend. No such energy has been checked against a measurement. The periodic cells are small, which can change what leaves and the damage. Such cells were tested against much larger ones with Ar, on a learned potential. Where either cell lost an atom off its top, both lost as many in about 70%. The counts of broken bonds differed by 28% of their mean. Bonds are judged by distance."], "members": [{"member": "15 eV", "note": "Its own record lists a doubt.", "r²SCAN": 0.46, "r²SCAN+rVV10": 0.43, "PBEsol": 0.36, "RPBE": 0.55}, {"member": "25 eV", "r²SCAN": 0.46, "r²SCAN+rVV10": 0.43, "PBEsol": 0.36, "RPBE": 0.53}, {"member": "35 eV", "r²SCAN": 0.29, "r²SCAN+rVV10": 0.28, "PBEsol": 0.21, "RPBE": 0.29}, {"member": "50 eV", "r²SCAN": 0.08, "r²SCAN+rVV10": 0.09, "PBEsol": 0.11, "RPBE": 0.22}], "agreement": {"margin": 0.3, "all methods": {"on_each_member's_sign": {"agree": 2, "disagree": 0, "too_close_to_tell": 2}, "on_each_pair's_order": {"agree": 0, "disagree": 0, "too_close_to_tell": 6}}, "r²SCAN+rVV10 against r²SCAN": {"on_each_member's_sign": {"agree": 2, "disagree": 0, "too_close_to_tell": 2}, "on_each_pair's_order": {"agree": 2, "disagree": 0, "too_close_to_tell": 4}, "mean_difference": -0.015, "mean_absolute_difference_as_percent_of_the_mean_size": 6.2, "mean_absolute_difference_in_changes_between_members_as_percent_of_their_mean_size": null}, "PBEsol against r²SCAN": {"on_each_member's_sign": {"agree": 2, "disagree": 0, "too_close_to_tell": 2}, "on_each_pair's_order": {"agree": 0, "disagree": 0, "too_close_to_tell": 6}, "mean_difference": -0.0625, "mean_absolute_difference_as_percent_of_the_mean_size": 24.0, "mean_absolute_difference_in_changes_between_members_as_percent_of_their_mean_size": null}, "RPBE against r²SCAN": {"on_each_member's_sign": {"agree": 2, "disagree": 0, "too_close_to_tell": 2}, "on_each_pair's_order": {"agree": 2, "disagree": 0, "too_close_to_tell": 4}, "mean_difference": 0.075, "mean_absolute_difference_as_percent_of_the_mean_size": 23.3, "mean_absolute_difference_in_changes_between_members_as_percent_of_their_mean_size": null}}}]}